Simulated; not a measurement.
{"formula": "Y6Mg23Sn", "space_group": "Fm-3m", "property": "plasma frequency and Fermi velocity", "method": {"name": "r²SCAN", "program": "The DFT code and BoltzTraP2 26.3.1", "known_error": "In our tests on 28 metals, its plasma frequencies missed the measured ones by 13% in the median and were mostly too high, most of all in the magnets Fe and FeSn, at 1.7 and 2.6 times the measured."}, "notes": ["BoltzTraP2 interpolated the bands from 511 irreducible k-points. The sums over the Fermi surface are at 300 K, without spin–orbit coupling. The plasma frequency is Drude's, unscreened. All electrons are taken to have one mean free path λ, which isn't calculated. Correlations that make electrons heavier are left out."], "values": {"plasma_frequency_eV": 2.49, "rms_fermi_velocity_1e5_m_per_s": 3.2, "resistivity_times_mean_free_path_1e-16_ohm_m2": 29.3}, "structure": {"cell": {"a": 14.36}, "sites": [["Y", "24e", 0.2887, 0, 0], ["Mg", "4a", 0, 0, 0], ["Mg", "24d", 0, 0.25, 0.25], ["Mg", "32f", 0.1221, 0.1221, 0.1221], ["Mg", "32f", 0.3327, 0.3327, 0.3327], ["Sn", "4b", 0.5, 0.5, 0.5]], "relaxed_in": "r²SCAN", "starting_structure": "a guess, made by putting other elements into another crystal's structure, and relaxing or resizing it with learned potentials"}, "ground_state": {"method": "r²SCAN", "program": "dft", "energy_above_hull_meV_per_atom": 0, "magnetic_order": "none"}, "notes_on_the_results": {"notes": ["On their own k-mesh, these sums have 0.57 states per eV and atom at the Fermi level."]}, "run_times": {"this_property": ["r²SCAN single point with band energies, 11 runs (30 atoms, 4×4×4 k-mesh): from 7 s (bands at 10 k-points) to 3.5 min (bands at 320 k-points) on 16 vCPUs, summing to 11 min.", "BoltzTraP2, band interpolation and Boltzmann transport, 6 runs (30 atoms, 11 bands): from 3 s (10 irreducible k-points) to 15 s (511 irreducible k-points) on 4 vCPUs (AMD EPYC), summing to 33 s.", "Together these used 2.9 vCPU-hours."]}}